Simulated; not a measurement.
{"material": "Fd-3m YIr₂(111) on Ibam SiS₂(100)", "family": "metals on semiconductors and insulators", "design": {"substrate": "SiS2", "film": "YIr2", "fit": 1}, "method": "One abrupt interface between two stoichiometric slabs in vacuum, at 0 K, with the film strained to the substrate. Indices are on the axes of each space group's standard setting. Each crystal was relaxed beforehand in r²SCAN+rVV10 in VASP. The learned potential PET-MAD ranked its faces and endings, and with D3 chose the arrangement, and but for magnetic metals and some other magnets set the film's thinning and inner displacements and each slab's far face, which DFT holds as they are. r²SCAN+rVV10 in our DFT code (PAW, 480 eV, dipole correction) relaxed up to 6 Å on each side of the interface, and the same atoms of each slab alone, for up to three pairs of endings. The values are those of the pair with the highest work of separation less the cost of its two cuts, which is the potential's less what the bare slabs gain in DFT. That pair's bare film is then compared, by its shape, with a table, made once beforehand, of the substrates that this library's calculations relaxed for the same cut of its face. Here the most like of them lies clearly above the lowest in a cell that tiles this one, of those with no more paired anions. So the film is also started from that lowest slab, strained to fit, and relaxed and run in the same way as the search's. It ends 0.16 J/m² lower, so the work of separation, the film's bare levels and the dipole are that film's. Band edges are those of the unstrained bulk crystals in HSE06, plus any spin–orbit shift, lined up by the atoms' potentials in each slab's middle, and followed to the interface along any field there.", "check_against_measurements": {"summary": "The barriers were compared with published measurements on 249 pairs, whatever face was measured and with a pair's two barriers related by its measured gap, and were 0.45 eV off for electrons and 0.53 for holes (root mean square), with the largest misses on wide gaps. Their differences between two substrates under one metal beat predicting none, though for electrons only narrowly without the gaps of over 5 eV, but those between two metals on one substrate didn't: they were 0.44 eV off against 0.38, though 70% of those measured at 0.2 eV or more had the right sign. The works were compared with those of 62 pairs, mostly from liquid drops on ceramics or glass and then raised by 28% (the median by which the solid metals' calculated surface energies exceed their liquids' measured surface tensions), and were 0.76 J/m² too high on average, most of all on nitrides, SiC and diamond, and their differences were worse than predicting none (1.04 against 0.54 J/m²). The dipole is unchecked. Where two metals' barriers were calculated to differ by 0.65 eV or more, the measured difference was typically a third of that, so a ranking of metals is the calculation's, and may not hold in real contacts. The 25 electron barriers that were calculated at 0.6 eV or less, with 1.5 eV or more for holes, were 0.5 eV too low on average. About a fifth of the library was added after this comparison: most of its magnets, ordered alloys and semimetals, every crystal of over 24 atoms, and those with Pr, Nd or a noble gas. Eleven electron barriers with those metals, seven of them Cr's, were then 0.77 eV off, or 0.43 without Cr on BN, which was 2.2 eV too low. Three more were stopped unfinished.", "properties": {"electron barrier": {"bar": "missed, with an error in a change of substrate of 0.63 eV, against a bar of 0.40 and 1.31 for predicting no change", "least_change_taken_as_resolved": "0.65 eV"}, "hole barrier": {"bar": "missed, with an error in a change of substrate of 0.80 eV, against a bar of 0.40 and 1.71 for predicting no change", "least_change_taken_as_resolved": "0.8 eV"}}, "failed": {"a barrier's change between two metals on one substrate": "an error of 0.44 eV, against a bar of 0.40 and 0.38 for predicting no change", "work of separation": "an error in a change of 1.04 J/m², against a bar of 0.45 and 0.54 for predicting no change"}}, "known_limit": "Against measurements of liquid metals on crystals with a gap, this method's works of separation did worse than predicting no change. They are those of ideal, clean faces, and can be many times the measured ones, above all on diamond, SiC and nitrides. Our DFT code often warns that a k-mesh, which is shifted off Γ, lacks the crystal's symmetry. For 107 bulk crystals with that warning, the HSE06 gaps were within 0.1 eV of VASP's. Its effect on the slabs is untested.", "warnings": ["Nothing tests how far the two crystals would react in time, or whether this interface could be grown. Other faces, endings or oxygen contents can give very different values."], "caution": "Some of these results are doubtful; see the notes after them.", "substrate": {"formula": "SiS2", "space_group": "Ibam", "lattice_lengths_A": [5.58, 9.494, 5.525], "face": "(100)", "cells_in_the_ending": 1, "outer_planes_before_relaxing": "S₂, Si₂ at 1.2 Å, S₂ at 2.3 Å, S₂ at 2.8 Å", "on_the_relaxed_bare_face": "each element's outermost atom lies at a depth of 0.0 Å for S and 1.2 Å for Si", "hse06_gap_eV": 3.87, "r2scan_rvv10_gap_without_spin_orbit_coupling_eV": 3.13, "spin_orbit_coupling_included": false, "bare_ionisation_energy_eV": 6.87, "bare_electron_affinity_eV": 3.0}, "film": {"formula": "YIr2", "space_group": "Fd-3m", "lattice_lengths_A": [7.514, 7.514, 7.514], "face": "(111)", "cells_in_the_ending": 1, "outer_planes_before_relaxing": "Ir, Y at 0.5 Å, Ir₃ at 2.2 Å", "on_the_relaxed_bare_face": "each element's outermost atom lies at a depth of 0.0 Å for Ir and 0.3 Å for Y", "note": "The lattice lengths are the unstrained crystal's, and the bare levels the strained film's.", "bare_work_function_eV": 3.95}, "fit": "2 cells of YIr₂(111) on 1 of SiS₂(100), with [10-1] along [001], in 52.4 Å² and 78 atoms; the film is strained by +4.0% and +3.2% in the plane and −2.5% along its normal", "values": {"electron_barrier_eV": 1.76, "hole_barrier_eV": 2.1, "work_of_separation_J_per_m2": 1.27, "shortest_distance_across_A": 2.26, "interface_dipole_eV": -0.81}, "standard_errors": {}, "definitions": {"electron_barrier_eV": "The substrate's conduction edge less the Fermi level.", "hole_barrier_eV": "The Fermi level less the substrate's valence edge.", "work_of_separation_J_per_m2": "The energy to part the interface into two relaxed slabs, with the film still strained.", "shortest_distance_across_A": "The shortest distance between an atom of the substrate and one of the film.", "interface_dipole_eV": "How far joining raises the film's levels against the substrate's, from where a common vacuum level puts them."}, "search": ["the learned potential PET-MAD, with D3's dispersion, relaxed 30 placings of 3 pairs of endings, and has a work of separation of 1.14 J/m² for this one, against its own bare slabs", "SiS₂ ends, before relaxing and in one cell of its face, in S₂, Si₂ at 1.2 Å, S₂ at 2.3 Å, S₂ at 2.8 Å", "YIr₂ ends, before relaxing and in one cell of its face, in Ir, Y at 0.5 Å, Ir₃ at 2.2 Å"], "other_endings": ["with YIr₂ ending in Y, Ir at 0.5 Å, Y at 1.1 Å, Ir₃ at 2.7 Å, the search's own cells rank 0.53 J/m² behind in the same DFT, and that pair was taken no further", "with YIr₂ ending in Y, Ir₃ at 1.6 Å, the search's own cells rank 0.98 J/m² behind in the same DFT, and that pair was taken no further"], "bonding": "shortest distance across 2.26 Å (Ir–S, the film's atom first); contacts within 1.17 times their covalent radii and 0.7 Å of both atoms' shortest: Ir–S 3.8 per nm² at 2.26–2.31 Å, Ir–Si 1.9 per nm² at 2.28 Å, Y–S 1.9 per nm² at 2.70 Å", "structure": {"cell_A": [[5.525, 0.0, 0.0], [0.0, 9.494, 0.0], [0.0, 0.0, 46.08]], "symbols": "S S Si Si S S S S Si Si S S S S Si Si S S S S Si Si S S S S Si Si S S S S Si Si S S S S Si Si S S Y Ir Ir Ir Y Ir Y Ir Ir Ir Y Ir Y Ir Ir Ir Y Ir Y Ir Ir Ir Y Ir Y Ir Ir Ir Y Ir Y Ir Ir Ir Y Ir", "substrate_atoms": 42, "positions_from_the_learned_potential_A": [[2.78, 8.35, 6.92], [0.02, 1.13, 6.93], [1.4, 9.48, 8.08], [4.16, 9.48, 8.08], [2.78, 1.13, 9.24], [0.02, 8.33, 9.23], [0.01, 3.62, 9.78], [2.77, 5.87, 9.79], [4.15, 4.74, 10.96], [1.39, 4.74, 10.96], [0.01, 5.87, 12.13], [2.77, 3.61, 12.12], [2.76, 8.37, 12.59], [-0.0, 1.13, 12.59], [1.38, 0.0, 13.75], [4.14, 0.0, 13.75], [2.76, 1.13, 14.92], [-0.0, 8.37, 14.92], [-0.0, 3.62, 15.38], [2.76, 5.88, 15.38], [4.14, 4.75, 16.54], [1.38, 4.75, 16.54], [-0.0, 5.88, 17.71], [2.76, 3.62, 17.71], [2.76, 8.37, 18.16], [-0.0, 1.13, 18.16], [1.38, 0.0, 19.33], [4.14, 0.0, 19.33], [2.76, 1.13, 20.5], [-0.0, 8.37, 20.5], [0.14, 3.56, 20.96], [2.89, 5.82, 21.04], [4.28, 4.66, 22.16], [1.52, 4.65, 22.16], [0.14, 5.72, 23.38], [2.91, 3.54, 23.35], [2.89, 8.74, 23.56], [0.23, 1.41, 23.94], [1.62, 0.17, 25.01], [4.34, 0.11, 24.84], [3.22, 1.27, 26.3], [5.51, 8.05, 25.72], [1.34, 5.95, 39.16], [0.0, 8.34, 37.8], [2.66, 8.35, 37.8], [4.09, 5.89, 37.8], [1.33, 5.94, 36.07], [4.09, 7.53, 35.76], [1.33, 9.12, 35.18], [2.71, 6.75, 33.6], [5.47, 6.74, 33.6], [4.09, 9.11, 33.6], [1.33, 9.11, 31.94], [1.34, 5.95, 31.46], [4.06, 7.55, 30.99], [5.41, 5.24, 29.28], [2.61, 5.08, 29.35], [1.18, 7.54, 29.33], [3.85, 7.37, 27.8], [1.53, 9.28, 27.24], [4.1, 1.2, 39.16], [2.77, 3.59, 37.8], [5.42, 3.6, 37.8], [1.33, 1.14, 37.8], [4.09, 1.2, 36.07], [1.33, 2.78, 35.76], [4.09, 4.37, 35.18], [5.47, 2.0, 33.6], [2.7, 1.99, 33.6], [1.33, 4.37, 33.6], [4.09, 4.38, 31.93], [4.15, 1.23, 31.5], [1.32, 2.78, 30.98], [2.72, 0.43, 29.43], [5.44, 0.36, 29.39], [4.01, 2.8, 29.41], [1.12, 2.84, 27.72], [4.09, 4.26, 27.31]], "relaxed_positions_A": [[2.78, 8.35, 6.92], [0.02, 1.13, 6.93], [1.4, 9.48, 8.08], [4.16, 9.48, 8.08], [2.78, 1.13, 9.24], [0.02, 8.33, 9.23], [0.01, 3.62, 9.78], [2.77, 5.87, 9.79], [4.15, 4.74, 10.96], [1.39, 4.74, 10.96], [0.01, 5.87, 12.13], [2.77, 3.61, 12.12], [2.76, 8.37, 12.59], [0.0, 1.13, 12.59], [1.38, 0.0, 13.75], [4.14, 0.0, 13.75], [2.76, 1.13, 14.92], [0.0, 8.37, 14.92], [0.0, 3.62, 15.38], [2.76, 5.88, 15.38], [4.14, 4.75, 16.54], [1.38, 4.75, 16.54], [0.0, 5.88, 17.71], [2.76, 3.62, 17.71], [2.76, 8.37, 18.16], [0.0, 1.13, 18.16], [1.38, 0.0, 19.33], [4.14, 0.0, 19.33], [2.76, 1.13, 20.5], [0.0, 8.37, 20.5], [0.17, 3.78, 20.77], [2.94, 6.1, 20.89], [4.33, 4.89, 21.97], [1.56, 4.87, 21.97], [0.19, 5.91, 23.22], [2.95, 3.69, 23.05], [3.0, 9.19, 23.81], [0.59, 1.73, 24.42], [1.95, 0.45, 25.59], [4.53, 0.5, 24.99], [3.42, 2.17, 25.94], [5.26, 8.18, 25.84], [1.24, 5.54, 39.35], [-0.1, 7.93, 37.98], [2.56, 7.94, 37.98], [3.99, 5.48, 37.98], [1.22, 5.54, 36.25], [3.99, 7.12, 35.94], [1.22, 8.71, 35.36], [2.6, 6.34, 33.78], [5.36, 6.33, 33.78], [3.98, 8.71, 33.78], [1.26, 8.72, 32.09], [1.23, 5.52, 31.66], [3.98, 7.17, 31.14], [5.28, 4.91, 29.47], [2.59, 4.83, 29.56], [1.08, 7.14, 29.53], [3.75, 7.26, 27.89], [1.25, 8.85, 27.46], [4.0, 0.79, 39.35], [2.66, 3.18, 37.98], [5.32, 3.19, 37.98], [1.22, 0.74, 37.98], [3.98, 0.79, 36.25], [1.22, 2.37, 35.94], [3.98, 3.96, 35.36], [5.36, 1.59, 33.78], [2.6, 1.59, 33.78], [1.22, 3.96, 33.78], [4.0, 4.0, 32.11], [4.09, 0.82, 31.73], [1.24, 2.43, 31.13], [2.63, 0.08, 29.54], [5.36, 0.04, 29.63], [3.89, 2.35, 29.66], [1.12, 2.44, 27.79], [3.97, 3.65, 27.57]], "largest_force_eV_per_A": 0.077}, "notes_on_the_results": {"warnings": ["The joined cell has rearranged, moving an atom of S in SiS₂ by 1.2 Å, and another search could end elsewhere.", "The crystals have begun to react or mix, and the values include that. These atoms have lost at least half of their shortest bonds to their own crystal, and are bonded to the other: 1 S of SiS₂ (from Si to Ir).", "Alone, the slab of YIr₂ has rearranged, moving an atom of Ir by 2.6 Å. Its bare levels are that slab's, and the work is measured against it.", "The joined cell is the search's own, and wasn't started again from the lower bare film, so it may not be the lowest. A lower one would have a higher work, and could have another line-up and dipole.", "The comparison with measurements had each search's own bare slabs and joined cell, so it doesn't test a work that is found this way."]}, "run_times": ["structure search with the learned potential PET-MAD and D3 (78 atoms): 207 s on 16 vCPUs (AMD EPYC).", "r²SCAN+rVV10 potentials and edges of a bulk crystal in our DFT code (6 atoms): 4 s on 16 vCPUs (AMD EPYC).", "HSE06 band edges of a bulk crystal in our DFT code (6 atoms): 7 s on 16 vCPUs (AMD EPYC).", "r²SCAN+rVV10 relaxation of a slab in our DFT code, 7 runs (36 to 78 atoms): 59 to 809 s each on 16 vCPUs (Intel Xeon).", "r²SCAN+rVV10 single point of a slab in our DFT code, 7 runs (36 to 78 atoms): 52 to 392 s each on 16 vCPUs (Intel Xeon).", "r²SCAN+rVV10 relaxation of the film that starts from the table's slab in our DFT code (36 atoms): 96 s on 16 vCPUs (Intel Xeon).", "r²SCAN+rVV10 single point of the film that starts from the table's slab in our DFT code (36 atoms): 90 s on 16 vCPUs (Intel Xeon).", "HSE06 band edges of SiS₂, at listed points and over the zone, in our DFT code (6 atoms): 10 s on 16 vCPUs (Intel Xeon)."]}